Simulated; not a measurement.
{"material": "Pm-3m TaIr₃(100) on P2₁3 FeSi(100)", "family": "metals on semiconductors and insulators", "design": {"substrate": "FeSi", "film": "TaIr3", "fit": 1}, "method": "One abrupt interface between two stoichiometric slabs in vacuum, at 0 K, with the film strained to the substrate. Indices are on the axes of each space group's standard setting. Each crystal was relaxed beforehand in r²SCAN+rVV10 in VASP. The learned potential PET-MAD ranked its faces and endings, and with D3 chose the arrangement, and but for magnetic metals and some other magnets set the film's thinning and inner displacements and each slab's far face, which DFT holds as they are. r²SCAN+rVV10 in our DFT code (PAW, 480 eV, dipole correction) relaxed up to 6 Å on each side of the interface, and the same atoms of each slab alone, for up to three pairs of endings. The values are those of the pair with the highest work of separation less the cost of its two cuts, which is the potential's less what the bare slabs gain in DFT. Band edges are those of the unstrained bulk crystals in HSE06, plus any spin–orbit shift from r²SCAN in VASP, lined up by the atoms' potentials in each slab's middle, and followed to the interface along any field there.", "check_against_measurements": {"summary": "The barriers were compared with published measurements on 249 pairs, whatever face was measured and with a pair's two barriers related by its measured gap, and were 0.45 eV off for electrons and 0.53 for holes (root mean square), with the largest misses on wide gaps. Their differences between two substrates under one metal beat predicting none, though for electrons only narrowly without the gaps of over 5 eV, but those between two metals on one substrate didn't: they were 0.44 eV off against 0.38, though 70% of those measured at 0.2 eV or more had the right sign. The works were compared with those of 62 pairs, mostly from liquid drops on ceramics or glass and then raised by 28% (the median by which the solid metals' calculated surface energies exceed their liquids' measured surface tensions), and were 0.76 J/m² too high on average, most of all on nitrides, SiC and diamond, and their differences were worse than predicting none (1.04 against 0.54 J/m²). The dipole is unchecked. Where two metals' barriers were calculated to differ by 0.65 eV or more, the measured difference was typically a third of that, so a ranking of metals is the calculation's, and may not hold in real contacts. The 25 electron barriers that were calculated at 0.6 eV or less, with 1.5 eV or more for holes, were 0.5 eV too low on average. About a fifth of the library was added after this comparison: most of its magnets, ordered alloys and semimetals, every crystal of over 24 atoms, and those with Pr, Nd or a noble gas. Eleven electron barriers with those metals, seven of them Cr's, were then 0.77 eV off, or 0.43 without Cr on BN, which was 2.2 eV too low. Three more were stopped unfinished.", "properties": {"electron barrier": {"bar": "missed, with an error in a change of substrate of 0.63 eV, against a bar of 0.40 and 1.31 for predicting no change", "least_change_taken_as_resolved": "0.65 eV"}, "hole barrier": {"bar": "missed, with an error in a change of substrate of 0.80 eV, against a bar of 0.40 and 1.71 for predicting no change", "least_change_taken_as_resolved": "0.8 eV"}}, "failed": {"a barrier's change between two metals on one substrate": "an error of 0.44 eV, against a bar of 0.40 and 0.38 for predicting no change", "work of separation": "an error in a change of 1.04 J/m², against a bar of 0.45 and 0.54 for predicting no change"}}, "known_limit": "Against measurements of liquid metals on crystals with a gap, this method's works of separation did worse than predicting no change. They are those of ideal, clean faces, and can be many times the measured ones, above all on diamond, SiC and nitrides.", "warnings": ["FeSi is taken to have no magnetic order, and so has no spin here, whether or not r²SCAN would give it a moment.", "Nothing tests how far the two crystals would react in time, or whether this interface could be grown. Other faces, endings or oxygen contents can give very different values."], "caution": "Some of these results are doubtful; see the notes after them.", "substrate": {"formula": "FeSi", "space_group": "P2_13", "lattice_lengths_A": [4.399, 4.399, 4.399], "face": "(100)", "cells_in_the_ending": 1, "outer_planes_before_relaxing": "FeSi, FeSi at 0.9 Å, FeSi at 2.2 Å", "on_the_relaxed_bare_face": "each element's outermost atom lies at a depth of 0.0 Å for Si and 0.0 Å for Fe", "hse06_gap_eV": 1.46, "r2scan_rvv10_gap_without_spin_orbit_coupling_eV": 0.33, "spin_orbit_coupling_included": false, "bare_ionisation_energy_eV": 5.31, "bare_electron_affinity_eV": 3.85}, "film": {"formula": "TaIr3", "space_group": "Pm-3m", "lattice_lengths_A": [3.886, 3.886, 3.886], "face": "(100)", "cells_in_the_ending": 1, "outer_planes_before_relaxing": "TaIr, Ir₂ at 1.9 Å", "on_the_relaxed_bare_face": "each element's outermost atom lies at a depth of 0.0 Å for Ir and 0.0 Å for Ta", "note": "The lattice lengths are the unstrained crystal's, and the bare levels the strained film's.", "bare_work_function_eV": 5.11}, "fit": "5 cells of TaIr₃(100) on 4 of FeSi(100), with [02-1] along [010], in 77.4 Å² and 236 atoms; the film is strained by +1.2% and +1.2% in the plane and −0.7% along its normal", "values": {"electron_barrier_eV": 0.8, "hole_barrier_eV": 0.66, "work_of_separation_J_per_m2": 5.17, "shortest_distance_across_A": 2.22, "interface_dipole_eV": 0.46}, "standard_errors": {}, "definitions": {"electron_barrier_eV": "The substrate's conduction edge less the Fermi level.", "hole_barrier_eV": "The Fermi level less the substrate's valence edge.", "work_of_separation_J_per_m2": "The energy to part the interface into two relaxed slabs, with the film still strained.", "shortest_distance_across_A": "The shortest distance between an atom of the substrate and one of the film.", "interface_dipole_eV": "How far joining raises the film's levels against the substrate's, from where a common vacuum level puts them."}, "search": ["the learned potential PET-MAD, with D3's dispersion, relaxed 32 placings of 2 pairs of endings, and has a work of separation of 5.36 J/m² for this one", "FeSi ends, before relaxing and in one cell of its face, in FeSi, FeSi at 0.9 Å, FeSi at 2.2 Å", "TaIr₃ ends, before relaxing and in one cell of its face, in TaIr, Ir₂ at 1.9 Å"], "other_endings": ["in the same DFT with TaIr₃ ending in Ir₂, TaIr at 1.9 Å, which ranks 0.18 J/m² behind: electron barrier 0.79 eV, hole barrier 0.66 eV, dipole +0.40 eV and work of separation 5.01 J/m², with a bare work function of 5.05 eV for TaIr₃ and Ir–Fe nearest across (its joined cell's furthest atom, of Si, moved 0.30 Å; less sure, for states deep in a bare slab's gap)"], "bonding": "shortest distance across 2.22 Å (Ir–Fe, the film's atom first); contacts within 1.17 times their covalent radii and 0.7 Å of both atoms' shortest: Ir–Fe 9.0 per nm² at 2.22–2.88 Å, Ir–Si 9.0 per nm² at 2.28–2.92 Å, Ta–Fe 9.0 per nm² at 2.30–3.17 Å, Ta–Si 11.6 per nm² at 2.48–3.08 Å", "structure": {"cell_A": [[8.797, 0.0, 0.0], [0.0, 8.797, 0.0], [0.0, 0.0, 48.0]], "symbols": "Fe Si Si Fe Fe Si Si Fe Fe Si Si Fe Fe Si Si Fe Fe Si Si Fe Fe Si Si Fe Fe Si Si Fe Fe Si Si Fe Fe Si Si Fe Fe Si Si Fe Fe Si Si Fe Fe Si Si Fe Fe Si Si Fe Fe Si Si Fe Fe Si Si Fe Fe Si Si Fe Fe Si Si Fe Fe Si Si Fe Fe Si Si Fe Fe Si Si Fe Fe Si Si Fe Fe Si Si Fe Fe Si Si Fe Fe Si Si Fe Fe Si Si Fe Fe Si Si Fe Fe Si Si Fe Fe Si Si Fe Fe Si Si Fe Fe Si Si Fe Fe Si Si Fe Fe Si Si Fe Fe Si Si Fe Fe Si Si Fe Fe Si Si Fe Fe Si Si Fe Fe Si Si Fe Fe Si Si Fe Fe Si Si Fe Fe Si Si Fe Fe Si Si Fe Fe Si Si Fe Fe Si Si Fe Fe Si Si Fe Ir Ir Ta Ir Ir Ir Ta Ir Ir Ir Ta Ir Ir Ir Ta Ir Ir Ir Ta Ir Ir Ir Ta Ir Ir Ir Ta Ir Ir Ir Ta Ir Ir Ir Ta Ir Ir Ir Ta Ir Ir Ir Ta Ir Ir Ir Ta Ir Ir Ir Ta Ir Ir Ir Ta Ir Ir Ir Ta Ir", "substrate_atoms": 176, "positions_from_the_learned_potential_A": [[1.69, 2.61, 6.95], [3.88, 1.78, 6.91], [1.8, 0.4, 7.58], [3.94, 3.94, 7.79], [0.48, 1.69, 9.02], [2.6, 2.6, 9.06], [0.4, 3.99, 9.88], [2.69, 0.49, 9.98], [1.71, 2.69, 11.17], [3.99, 1.8, 11.27], [1.8, 0.4, 12.07], [3.9, 3.9, 12.16], [0.5, 1.7, 13.37], [2.6, 2.6, 13.46], [0.4, 4.0, 14.27], [2.7, 0.5, 14.36], [1.7, 2.7, 15.57], [4.0, 1.8, 15.66], [1.8, 0.4, 16.46], [3.9, 3.9, 16.56], [0.5, 1.7, 17.77], [2.6, 2.6, 17.86], [0.4, 4.0, 18.66], [2.7, 0.5, 18.76], [1.7, 2.7, 19.97], [4.0, 1.8, 20.06], [1.8, 0.4, 20.86], [3.9, 3.9, 20.96], [0.5, 1.7, 22.16], [2.6, 2.6, 22.26], [0.4, 4.0, 23.06], [2.7, 0.5, 23.16], [1.7, 2.7, 24.36], [4.0, 1.8, 24.46], [1.8, 0.41, 25.26], [3.9, 3.9, 25.34], [0.52, 1.71, 26.57], [2.61, 2.61, 26.69], [0.41, 3.96, 27.42], [2.73, 0.5, 27.54], [1.68, 2.64, 28.87], [3.93, 1.78, 29.05], [1.86, 0.3, 29.62], [3.77, 4.0, 29.65], [1.69, 7.01, 6.95], [3.88, 6.18, 6.91], [1.8, 4.8, 7.58], [3.94, 8.34, 7.79], [0.48, 6.09, 9.02], [2.6, 7.0, 9.06], [0.4, 8.39, 9.88], [2.69, 4.89, 9.98], [1.71, 7.09, 11.17], [3.99, 6.2, 11.27], [1.8, 4.8, 12.07], [3.9, 8.3, 12.16], [0.5, 6.1, 13.37], [2.6, 7.0, 13.46], [0.4, 8.4, 14.27], [2.7, 4.9, 14.36], [1.7, 7.09, 15.57], [4.0, 6.2, 15.66], [1.8, 4.8, 16.46], [3.9, 8.3, 16.56], [0.5, 6.1, 17.77], [2.6, 7.0, 17.86], [0.4, 8.4, 18.66], [2.7, 4.9, 18.76], [1.7, 7.09, 19.97], [4.0, 6.2, 20.06], [1.8, 4.8, 20.86], [3.9, 8.3, 20.96], [0.5, 6.1, 22.16], [2.6, 7.0, 22.26], [0.4, 8.4, 23.06], [2.7, 4.9, 23.16], [1.7, 7.09, 24.36], [4.0, 6.2, 24.46], [1.79, 4.81, 25.25], [3.9, 8.3, 25.35], [0.49, 6.11, 26.55], [2.6, 7.02, 26.64], [0.41, 8.39, 27.45], [2.67, 4.91, 27.46], [1.69, 7.05, 28.76], [3.99, 6.14, 28.9], [1.59, 4.91, 29.45], [4.05, 8.22, 29.63], [6.09, 2.61, 6.95], [8.28, 1.78, 6.91], [6.2, 0.4, 7.58], [8.34, 3.94, 7.79], [4.88, 1.69, 9.02], [7.0, 2.6, 9.06], [4.8, 3.99, 9.88], [7.09, 0.49, 9.98], [6.1, 2.69, 11.17], [8.39, 1.8, 11.27], [6.2, 0.4, 12.07], [8.3, 3.9, 12.16], [4.9, 1.7, 13.37], [7.0, 2.6, 13.46], [4.8, 4.0, 14.27], [7.09, 0.5, 14.36], [6.1, 2.7, 15.57], [8.4, 1.8, 15.66], [6.2, 0.4, 16.46], [8.3, 3.9, 16.56], [4.9, 1.7, 17.77], [7.0, 2.6, 17.86], [4.8, 4.0, 18.66], [7.09, 0.5, 18.76], [6.1, 2.7, 19.97], [8.4, 1.8, 20.06], [6.2, 0.4, 20.86], [8.3, 3.9, 20.96], [4.9, 1.7, 22.16], [7.0, 2.6, 22.26], [4.8, 4.0, 23.06], [7.09, 0.5, 23.16], [6.1, 2.7, 24.36], [8.4, 1.8, 24.46], [6.19, 0.41, 25.24], [8.3, 3.9, 25.34], [4.9, 1.7, 26.55], [6.99, 2.62, 26.65], [4.77, 3.99, 27.44], [7.11, 0.51, 27.47], [6.06, 2.69, 28.74], [8.36, 1.76, 28.93], [6.08, 0.59, 29.43], [8.28, 3.88, 29.65], [6.09, 7.01, 6.95], [8.28, 6.18, 6.91], [6.2, 4.8, 7.58], [8.34, 8.34, 7.79], [4.88, 6.09, 9.02], [7.0, 7.0, 9.06], [4.8, 8.39, 9.88], [7.09, 4.89, 9.98], [6.1, 7.09, 11.17], [8.39, 6.2, 11.27], [6.2, 4.8, 12.07], [8.3, 8.3, 12.16], [4.9, 6.1, 13.37], [7.0, 7.0, 13.46], [4.8, 8.4, 14.27], [7.09, 4.9, 14.36], [6.1, 7.09, 15.57], [8.4, 6.2, 15.66], [6.2, 4.8, 16.46], [8.3, 8.3, 16.56], [4.9, 6.1, 17.77], [7.0, 7.0, 17.86], [4.8, 8.4, 18.66], [7.09, 4.9, 18.76], [6.1, 7.09, 19.97], [8.4, 6.2, 20.06], [6.2, 4.8, 20.86], [8.3, 8.3, 20.96], [4.9, 6.1, 22.16], [7.0, 7.0, 22.26], [4.8, 8.4, 23.06], [7.09, 4.9, 23.16], [6.1, 7.09, 24.36], [8.4, 6.2, 24.46], [6.2, 4.8, 25.26], [8.3, 8.3, 25.35], [4.91, 6.1, 26.56], [7.02, 7.0, 26.68], [4.84, 8.36, 27.41], [7.11, 4.91, 27.54], [6.13, 7.07, 28.81], [8.33, 6.2, 29.08], [6.13, 4.72, 29.61], [8.24, 8.44, 29.68], [6.9, 6.59, 41.09], [4.27, 7.47, 41.09], [6.02, 8.35, 39.33], [5.14, 5.71, 39.28], [6.9, 6.59, 37.32], [4.26, 7.47, 37.32], [6.02, 8.36, 35.46], [5.14, 5.69, 35.39], [6.87, 6.61, 33.52], [4.23, 7.45, 33.47], [6.02, 8.25, 31.64], [5.07, 5.78, 31.4], [8.66, 3.07, 41.09], [6.03, 3.95, 41.09], [7.78, 4.83, 39.33], [6.9, 2.19, 39.28], [8.66, 3.07, 37.32], [6.02, 3.95, 37.32], [7.79, 4.83, 35.47], [6.9, 2.21, 35.39], [8.65, 3.08, 33.46], [6.03, 3.95, 33.39], [7.84, 4.93, 31.71], [6.93, 2.07, 31.35], [3.38, 4.83, 41.09], [0.75, 5.71, 41.09], [2.5, 6.59, 39.33], [1.62, 3.95, 39.28], [3.38, 4.83, 37.32], [0.74, 5.71, 37.32], [2.51, 6.59, 35.46], [1.63, 3.95, 35.42], [3.39, 4.84, 33.39], [0.82, 5.69, 33.51], [2.47, 6.64, 31.46], [1.65, 3.93, 31.52], [5.14, 1.31, 41.09], [2.51, 2.19, 41.09], [4.26, 3.07, 39.33], [3.38, 0.43, 39.28], [5.14, 1.31, 37.32], [2.5, 2.19, 37.32], [4.26, 3.09, 35.45], [3.39, 0.43, 35.41], [5.18, 1.27, 33.46], [2.48, 2.21, 33.52], [4.29, 2.98, 31.66], [3.31, 0.46, 31.66], [1.63, 8.35, 41.09], [7.79, 0.43, 41.09], [0.74, 1.31, 39.33], [8.66, 7.47, 39.28], [1.62, 8.35, 37.32], [7.78, 0.43, 37.32], [0.74, 1.31, 35.47], [8.66, 7.47, 35.41], [1.62, 8.35, 33.48], [7.79, 0.45, 33.46], [0.73, 1.44, 31.57], [8.68, 7.45, 31.7]], "relaxed_positions_A": [[1.69, 2.61, 6.95], [3.88, 1.78, 6.91], [1.8, 0.4, 7.58], [3.94, 3.94, 7.79], [0.48, 1.69, 9.02], [2.6, 2.6, 9.06], [0.4, 3.99, 9.88], [2.69, 0.49, 9.98], [1.71, 2.69, 11.17], [3.99, 1.8, 11.27], [1.8, 0.4, 12.07], [3.9, 3.9, 12.16], [0.5, 1.7, 13.37], [2.6, 2.6, 13.46], [0.4, 4.0, 14.27], [2.7, 0.5, 14.36], [1.7, 2.7, 15.57], [4.0, 1.8, 15.66], [1.8, 0.4, 16.46], [3.9, 3.9, 16.56], [0.5, 1.7, 17.77], [2.6, 2.6, 17.86], [0.4, 4.0, 18.66], [2.7, 0.5, 18.76], [1.7, 2.7, 19.97], [4.0, 1.8, 20.06], [1.8, 0.4, 20.86], [3.9, 3.9, 20.96], [0.5, 1.7, 22.16], [2.6, 2.6, 22.26], [0.4, 4.0, 23.06], [2.7, 0.5, 23.16], [1.7, 2.7, 24.36], [4.0, 1.8, 24.46], [1.8, 0.4, 25.27], [3.9, 3.89, 25.35], [0.52, 1.7, 26.57], [2.62, 2.6, 26.71], [0.43, 3.97, 27.44], [2.73, 0.49, 27.57], [1.68, 2.64, 28.87], [3.93, 1.74, 29.11], [1.86, 0.27, 29.66], [3.76, 3.95, 29.63], [1.69, 7.01, 6.95], [3.88, 6.18, 6.91], [1.8, 4.8, 7.58], [3.94, 8.34, 7.79], [0.48, 6.09, 9.02], [2.6, 7.0, 9.06], [0.4, 8.39, 9.88], [2.69, 4.89, 9.98], [1.71, 7.09, 11.17], [3.99, 6.2, 11.27], [1.8, 4.8, 12.07], [3.9, 8.3, 12.16], [0.5, 6.1, 13.37], [2.6, 7.0, 13.46], [0.4, 8.4, 14.27], [2.7, 4.9, 14.36], [1.7, 7.09, 15.57], [4.0, 6.2, 15.66], [1.8, 4.8, 16.46], [3.9, 8.3, 16.56], [0.5, 6.1, 17.77], [2.6, 7.0, 17.86], [0.4, 8.4, 18.66], [2.7, 4.9, 18.76], [1.7, 7.09, 19.97], [4.0, 6.2, 20.06], [1.8, 4.8, 20.86], [3.9, 8.3, 20.96], [0.5, 6.1, 22.16], [2.6, 7.0, 22.26], [0.4, 8.4, 23.06], [2.7, 4.9, 23.16], [1.7, 7.09, 24.36], [4.0, 6.2, 24.46], [1.79, 4.8, 25.25], [3.9, 8.3, 25.35], [0.49, 6.1, 26.55], [2.6, 7.01, 26.64], [0.42, 8.38, 27.45], [2.67, 4.91, 27.47], [1.7, 7.04, 28.74], [3.98, 6.12, 28.92], [1.6, 4.92, 29.47], [4.05, 8.19, 29.65], [6.09, 2.61, 6.95], [8.28, 1.78, 6.91], [6.2, 0.4, 7.58], [8.34, 3.94, 7.79], [4.88, 1.69, 9.02], [7.0, 2.6, 9.06], [4.8, 3.99, 9.88], [7.09, 0.49, 9.98], [6.1, 2.69, 11.17], [8.39, 1.8, 11.27], [6.2, 0.4, 12.07], [8.3, 3.9, 12.16], [4.9, 1.7, 13.37], [7.0, 2.6, 13.46], [4.8, 4.0, 14.27], [7.09, 0.5, 14.36], [6.1, 2.7, 15.57], [8.4, 1.8, 15.66], [6.2, 0.4, 16.46], [8.3, 3.9, 16.56], [4.9, 1.7, 17.77], [7.0, 2.6, 17.86], [4.8, 4.0, 18.66], [7.09, 0.5, 18.76], [6.1, 2.7, 19.97], [8.4, 1.8, 20.06], [6.2, 0.4, 20.86], [8.3, 3.9, 20.96], [4.9, 1.7, 22.16], [7.0, 2.6, 22.26], [4.8, 4.0, 23.06], [7.09, 0.5, 23.16], [6.1, 2.7, 24.36], [8.4, 1.8, 24.46], [6.2, 0.4, 25.25], [8.3, 3.9, 25.35], [4.9, 1.7, 26.56], [7.0, 2.61, 26.65], [4.78, 3.99, 27.46], [7.11, 0.5, 27.49], [6.07, 2.67, 28.75], [8.36, 1.72, 28.97], [6.08, 0.56, 29.45], [8.29, 3.85, 29.66], [6.09, 7.01, 6.95], [8.28, 6.18, 6.91], [6.2, 4.8, 7.58], [8.34, 8.34, 7.79], [4.88, 6.09, 9.02], [7.0, 7.0, 9.06], [4.8, 8.39, 9.88], [7.09, 4.89, 9.98], [6.1, 7.09, 11.17], [8.39, 6.2, 11.27], [6.2, 4.8, 12.07], [8.3, 8.3, 12.16], [4.9, 6.1, 13.37], [7.0, 7.0, 13.46], [4.8, 8.4, 14.27], [7.09, 4.9, 14.36], [6.1, 7.09, 15.57], [8.4, 6.2, 15.66], [6.2, 4.8, 16.46], [8.3, 8.3, 16.56], [4.9, 6.1, 17.77], [7.0, 7.0, 17.86], [4.8, 8.4, 18.66], [7.09, 4.9, 18.76], [6.1, 7.09, 19.97], [8.4, 6.2, 20.06], [6.2, 4.8, 20.86], [8.3, 8.3, 20.96], [4.9, 6.1, 22.16], [7.0, 7.0, 22.26], [4.8, 8.4, 23.06], [7.09, 4.9, 23.16], [6.1, 7.09, 24.36], [8.4, 6.2, 24.46], [6.2, 4.8, 25.27], [8.3, 8.3, 25.35], [4.91, 6.09, 26.56], [7.02, 6.99, 26.68], [4.84, 8.36, 27.42], [7.11, 4.89, 27.56], [6.12, 7.05, 28.81], [8.34, 6.17, 29.05], [6.11, 4.7, 29.63], [8.21, 8.35, 29.68], [6.86, 6.63, 41.1], [4.22, 7.51, 41.1], [5.98, 8.39, 39.35], [5.1, 5.75, 39.3], [6.86, 6.63, 37.34], [4.22, 7.51, 37.34], [5.97, 8.4, 35.46], [5.09, 5.74, 35.4], [6.84, 6.64, 33.51], [4.17, 7.48, 33.48], [5.92, 8.33, 31.7], [5.03, 5.82, 31.39], [8.62, 3.11, 41.1], [5.98, 3.99, 41.1], [7.74, 4.87, 39.35], [6.86, 2.23, 39.3], [8.62, 3.11, 37.34], [5.98, 3.99, 37.34], [7.74, 4.87, 35.46], [6.86, 2.25, 35.41], [8.61, 3.12, 33.47], [5.99, 4.0, 33.43], [7.78, 4.95, 31.71], [6.89, 2.15, 31.38], [3.34, 4.87, 41.1], [0.7, 5.75, 41.1], [2.46, 6.63, 39.35], [1.58, 3.99, 39.3], [3.34, 4.87, 37.34], [0.7, 5.75, 37.34], [2.46, 6.63, 35.47], [1.58, 4.0, 35.42], [3.34, 4.89, 33.42], [0.76, 5.75, 33.51], [2.4, 6.7, 31.5], [1.61, 3.96, 31.54], [5.1, 1.35, 41.1], [2.46, 2.23, 41.1], [4.22, 3.11, 39.35], [3.34, 0.47, 39.3], [5.1, 1.36, 37.34], [2.46, 2.24, 37.34], [4.22, 3.12, 35.45], [3.34, 0.47, 35.43], [5.13, 1.33, 33.5], [2.44, 2.24, 33.52], [4.26, 3.01, 31.67], [3.27, 0.5, 31.68], [1.58, 8.39, 41.1], [7.74, 0.47, 41.1], [0.7, 1.36, 39.35], [8.62, 7.51, 39.3], [1.58, 8.39, 37.34], [7.74, 0.48, 37.34], [0.7, 1.35, 35.47], [8.62, 7.52, 35.43], [1.57, 8.39, 33.5], [7.74, 0.5, 33.48], [0.69, 1.48, 31.59], [8.62, 7.51, 31.69]], "largest_force_eV_per_A": 0.053}, "notes_on_the_results": {"warnings": ["Alone, the slab of FeSi has states deep in its gap, as a face that isn't fully reconstructed does. Its bare levels, the dipole and the work may therefore be far from a real surface's, and so may the line-up where the crystals hardly bond."]}, "run_times": ["structure search with the learned potential PET-MAD and D3 (236 atoms): 316 s on 16 vCPUs (Intel Xeon).", "r²SCAN+rVV10 potentials and edges of a bulk crystal in our DFT code (8 atoms): 6 s on 16 vCPUs (AMD EPYC).", "HSE06 band edges of a bulk crystal in our DFT code (8 atoms): 10 s on 16 vCPUs (AMD EPYC).", "r²SCAN+rVV10 relaxation of a slab in our DFT code, 5 runs (60 to 236 atoms): 72 to 949 s each on 16 vCPUs (Intel Xeon).", "r²SCAN+rVV10 single point of a slab in our DFT code, 2 runs (236 atoms): 407 to 586 s each on 60 vCPUs (AMD EPYC).", "r²SCAN+rVV10 single point of a slab in our DFT code, 3 runs (60 to 176 atoms): 33 to 520 s each on 16 vCPUs (Intel Xeon)."]}